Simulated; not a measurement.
{"formula": "FrNpTe2", "space_group": "P6_3/mmc", "property": "a calculation that gave no result", "of": {"calculation": "an absorption spectrum", "settings": {"gap": "HSE06", "wavelength": 589, "thickness": 500}}, "method": {"name": "an absorption spectrum, for the crystal as relaxed in r²SCAN+rVV10", "program": "dft"}, "notes": ["The remaining notes are on the crystal's structure and ground state.", "Nearly all the compounds of Fr from which the hull is built are copies of like elements' compounds, so a missing competing phase is likelier than usual.", "A partly filled 5f shell has several states in r²SCAN, and a calculation can end in one that is up to 0.1 eV per atom above the lowest, with another gap and another ranking of the magnetic orders.", "The ground state's moments on neptunium are the spins alone, without the orbital moments that spin–orbit coupling brings. The real moments on neptunium, and their order, may be quite different, or they may vanish.", "With moments on an open 5f shell, the gap in r²SCAN+rVV10 was typically one to two thirds of HSE06's in our tests, both without spin–orbit coupling, which may narrow them.", "With spin–orbit coupling a gap in r²SCAN+rVV10 is usually too narrow, so it needn't be nearer the real one than the gap without.", "r²SCAN+rVV10 can choose the wrong magnetic order, or give one to a crystal that really has none."], "caution": "The crystal's structure or ground state is in some doubt; see the notes after the results.", "structure": {"cell": {"a": 4.627, "c": 18.071}, "sites": [["Fr", "2c", "1/3", "2/3", 0.25], ["Np", "2a", 0, 0, 0], ["Te", "4f", "1/3", "2/3", 0.5959]], "relaxed_in": "r²SCAN+rVV10", "starting_structure": "a guess, made by putting other elements into another crystal's structure, with its cell estimated from like compounds, by learned potentials and a fit to DFT's volumes"}, "ground_state": {"method": "r²SCAN+rVV10", "program": "dft", "energy_above_hull_meV_per_atom": 0, "magnetic_order": "ferromagnetic", "kind_of_order_is_decided_in_this_method": false}, "notes_on_the_results": {"notes": ["The electrons settled in another state when the spectrum was calculated.", "The remaining notes are on the crystal's structure and ground state.", "The magnetic order is undecided, since an order that lay near or below parallel spins in rougher runs has no final run on this structure.", "A distortion to a lower symmetry strains the crystal by up to 0.2% and shifts atoms by up to 0.02 Å, which is averaged out in the structure that is given."]}, "run_times": {"this_calculation": ["r²SCAN+rVV10 single point with independent-particle optics (8 atoms, 128 k-points, 80 empty bands, k·p interpolation between the k-points, spin-polarised): 12 min on 16 vCPUs (Intel Xeon)."]}}